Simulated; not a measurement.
{"property": "ideal tensile strength", "host": "AlAs", "host_structure": "zinc-blende", "load": "tension along [1 0 0]", "hydrostatic_pressure_GPa": 8, "series": ["The ideal strength of zinc-blende AlAs in tension along [1 0 0], by pressure"], "definition": "The crystal is stretched along [1 0 0], which is z, with its atoms and the other five stresses relaxed. The x axis is along [0 1 0]. The pressure, which is negative in tension, is applied first and kept. Strains are from that state, and stresses are beyond it. The ideal strength is the first peak of the true stress against the engineering strain, along a path that keeps the cell's periodicity and the symmetry that the load leaves. It is an upper bound for a crystal with no defects, and real ones usually fail far below it.", "method": "r²SCAN, PBEsol and RPBE each relaxed the crystal and followed its own path, in VASP 6.6.1 (a patched build), in a cell of 2 atoms with 5,832 k-points and Gaussian smearing of 0.1 eV. All values are from plane waves to 600 eV and the PAW datasets Al and As_d. Stresses were corrected for the basis's Pulay stress. An optimiser of ours relaxed whatever the load's symmetry leaves free, until what was left should change the stress by about 1% or 0.02 GPa, though a point, even the peak, can be some 6% high where the crystal is about to give way. The highest point was then nudged, within that symmetry, and relaxed again more tightly. A fall of under 2% or 0.03 GPa isn't counted as a peak. The peak is the highest calculated point, so its strain can be off by half a step, and its stress can be about 2% low. HSE06 is a single point at r²SCAN's peak, on 125 k-points. Its stress is the slope of its energy along that path, with r²SCAN's change to the finer mesh added, so it only estimates its own peak. The runs had no spin, and at the highest stress a start from parallel moments found no lower state. r²SCAN's path was tested near its highest stress, and further back if it was unstable there. The test took the phonons by finite displacements (Phonopy), at the 16 wavevectors of a supercell of 32 atoms with 64 k-points, and long waves in every direction from the elastic constants under that stress. It misses instabilities at other wavevectors, and any that has healed by that strain. Wavevectors are in the conventional cell's reciprocal vectors. Gaps are those on the k-mesh. There is no spin–orbit coupling, zero-point motion or temperature.", "known_errors": "Values of this sort haven't been checked against measurements. In a sample of cases, a finer k-mesh with less smearing moved most peaks by under 1%, but several metals' by up to 7%. Where a curve pauses, the mesh can also decide whether that pause counts as the first peak, and so change the value severalfold. Single points in a second code, our DFT code, on the same structures gave most peak stresses within 2%, and all over 1 GPa within 6%. Where PBEsol's peak was estimated in the same way as HSE06's, as a test, it missed that functional's own by 1% at the median, but by over 10% in a few cases.", "doubts": ["Some of these results are doubtful; see the notes after them."], "peak_stress_GPa": {"r2SCAN": 31.6, "PBEsol": 25.5, "RPBE": 25.7, "HSE06": 32.1}, "agreement": "The methods span 6.6 GPa, or 23% of their mean size.", "strain_at_the_peak_percent": {"r2SCAN": 30.0, "PBEsol": 27.5, "RPBE": 28.9}, "how_the_path_ends": {"r2SCAN, PBEsol and RPBE": "The stress passes through a smooth peak."}, "earlier_instability": "In r²SCAN the path becomes unstable at about 20.8% strain and 23.7 GPa, which is 75% of its highest stress, by a long elastic wave that runs along about (0.7, -0.7, 0) in x, y and z and moves the atoms along (0.7, 0.7, 0). Beyond that the crystal would leave this path. It may fail there, or turn into a less symmetric form that carries more, which wasn't followed.", "unstrained_crystal": {"space_group": "F-43m (216)", "conventional_cell_to_which_the_indices_refer": {"r2SCAN": {"a_ang": 5.512}, "PBEsol": {"a_ang": 5.505}, "RPBE": {"a_ang": 5.577}}, "structure_r2SCAN": {"cell_ang": [[2.756, 2.756, 0.0], [0.0, 2.756, 2.756], [2.756, 0.0, 2.756]], "atoms_ang": ["Al 0.000 0.000 0.000", "As 1.378 1.378 1.378"]}}, "path_r2SCAN": {"columns": ["strain_percent", "stress_GPa", "enthalpy_meV_per_atom", "volume_change_percent", "strain_along_x_percent", "strain_along_y_percent", "the_Al–As_bond_that_stretches_most_ang", "gap_eV"], "rows": ["0.0 | 0.02 | 0.0 | 0.0 | 0.0 | 0.0 | 2.387 | 1.66", "1.0 | 0.83 | 0.5 | 0.2 | -0.4 | -0.4 | 2.389 | 1.62", "2.5 | 2.15 | 3.4 | 0.6 | -0.9 | -0.9 | 2.392 | 1.55", "5.0 | 4.6 | 14.1 | 1.3 | -1.8 | -1.8 | 2.399 | 1.44", "7.5 | 7.28 | 32.6 | 2.0 | -2.6 | -2.6 | 2.408 | 1.33", "10.0 | 10.2 | 59.4 | 2.9 | -3.3 | -3.3 | 2.418 | 1.21", "12.5 | 13.2 | 95.0 | 3.7 | -4.0 | -4.0 | 2.43 | 1.09", "15.0 | 16.4 | 139.4 | 4.7 | -4.6 | -4.6 | 2.443 | 0.96", "17.5 | 19.6 | 192.6 | 5.8 | -5.1 | -5.1 | 2.458 | 0.84", "20.0 | 22.7 | 254.6 | 6.9 | -5.6 | -5.6 | 2.474 | 0.71", "22.5 | 25.8 | 324.9 | 8.2 | -6.0 | -6.0 | 2.491 | 0.4", "25.0 | 28.5 | 403.0 | 9.5 | -6.4 | -6.4 | 2.509 | 0.07", "27.5 | 30.6 | 487.4 | 10.8 | -6.8 | -6.8 | 2.527 | 0.0", "30.0 | 31.6 | 575.0 | 11.1 | -7.5 | -7.5 | 2.541 | 0.0", "32.5 | 31.3 | 662.2 | 10.8 | -8.5 | -8.5 | 2.552 | 0.0", "35.0 | 28.7 | 742.7 | 8.7 | -10.3 | -10.3 | 2.553 | 0.0"]}, "tests_of_stability_r2SCAN": {"columns": ["strain_percent", "lowest_phonon", "stiffness_of_the_softest_long_wave_GPa"], "rows": ["17.5 | 1.87 THz at q = (0, 0.5, -0.5) | 3.2", "20.0 | 1.71 THz at q = (0, 0.5, -0.5) | 0.7", "22.5 | 1.52 THz at q = (0, 0.5, -0.5) | -1.6", "25.0 | 1.29 THz at q = (0, 0.5, -0.5) | -3.6", "27.5 | 1.00 THz at q = (0, 0.5, -0.5) | -5.2"]}, "path_PBEsol_strain_percent_and_stress_GPa": "0.0 0.01; 1.0 0.71; 2.5 1.88; 5.0 4.02; 7.5 6.44; 10.0 9.05; 12.5 11.9; 15.0 14.7; 17.5 17.7; 20.0 20.5; 22.5 23.1; 25.0 24.9; 27.5 25.5; 28.7 25.4; 30.0 24.6", "path_RPBE_strain_percent_and_stress_GPa": "0.0 0.0; 1.0 0.74; 2.5 1.94; 5.0 4.11; 7.5 6.48; 10.0 9.07; 12.5 11.8; 15.0 14.5; 17.5 17.3; 20.0 19.9; 22.5 22.4; 25.0 24.4; 27.5 25.5; 28.9 25.7; 30.0 25.6; 31.2 24.9; 32.5 23.5", "at_the_highest_stress_r2SCAN": {"space_group": "I-4m2 (119)", "stresses_xx_yy_zz_yz_xz_xy_GPa_tension_positive": [0.0, 0.0, 31.6, 0.0, 0.0, 0.0], "bonds_in_the_cell_with_their_lengths_unstrained_and_here_ang": ["4 Al–As: 2.39 to 2.54"], "structure": {"cell_ang": [[2.548, 2.548, 0.0], [0.0, 2.548, 3.583], [2.548, 0.0, 3.583]], "atoms_ang": ["Al 0.000 0.000 0.000", "As 1.274 1.274 1.791"]}}, "gaps_there_on_HSE06's_mesh_eV": {"HSE06": 0.0, "r2SCAN": 0.0}, "notes_on_the_results": {"doubts": ["HSE06's estimate is rough, since on its coarser k-mesh the same estimate of r²SCAN's own stress is 17% off."]}, "run_times": ["r²SCAN relaxation of the crystal, in VASP, 2 runs (2 atoms): 149 to 198 s each on 16 vCPUs (AMD EPYC).", "r²SCAN relaxations along the path, in VASP (2 atoms): 1,234 s on 16 vCPUs (AMD EPYC).", "r²SCAN single point at the peak, and a trial of moments, in VASP (2 atoms): 167 s on 16 vCPUs (Intel Xeon).", "HSE06 single point at the peak, in VASP (2 atoms): 149 s on 32 vCPUs (AMD EPYC).", "r²SCAN single point at the peak, in VASP (2 atoms): 13 s on 16 vCPUs (AMD EPYC).", "r²SCAN phonons and stiffness of the unstrained crystal, in VASP (32 atoms): 2,181 s on 32 vCPUs (AMD EPYC).", "r²SCAN phonons and stiffness of the strained crystal, in VASP, 5 runs (32 atoms): 2,293 to 3,352 s each on 32 vCPUs (AMD EPYC, Intel Xeon).", "PBEsol relaxation of the crystal, in VASP (2 atoms): 32 s on 16 vCPUs (AMD EPYC).", "PBEsol relaxations along the path, in VASP (2 atoms): 402 s on 16 vCPUs (Intel Xeon).", "RPBE relaxation of the crystal, in VASP (2 atoms): 34 s on 16 vCPUs (AMD EPYC).", "RPBE relaxations along the path, in VASP (2 atoms): 479 s on 16 vCPUs (AMD EPYC)."]}